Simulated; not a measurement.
{"subject": "Diffusion of the Si vacancy along the coincidence interface of Si-terminated CoSi2(111) with Si-terminated 3C-SiC(111)", "series": ["Vacancies, alone or with a guest, diffusing along the coincidence interface of Si-terminated CoSi2(111) with Si-terminated 3C-SiC(111), in which the moving element changes", "Diffusion of the Si vacancy along interfaces of CoSi2 (fluorite), in which the liner or cap changes"], "method": "Plane-wave PAW r²SCAN, at a cutoff of 510 eV, with no spin–orbit coupling, zero-point energy, tunnelling or entropy. The periodic cell has 212 sites and one defect, 11.3 Å from its images. Its size is fixed, as are the atoms at its second interface, 12.5 Å away through the CoSi2 and 10.1 Å on the other side. The perfect crystal's cell has 96 sites, and meshes that are about as dense. The perfect crystal's lowest form was also relaxed in r²SCAN in a cell of 324 sites. That changes its lowest energy by -0.12 eV in r²SCAN, and the segregation energies count from there. PBEsol and RPBE take r²SCAN's change. The perfect crystal's barriers are still the smaller cell's. A learned potential proposed the defect's forms and the hops between them, some of several atoms at once, from 4.5 Å into the CoSi2, where heights are negative, to 1.0 Å beyond the interface. Any Si site of the SiC in that zone counted as the wire's do. An optimiser of ours then relaxed on r²SCAN's forces the forms that might be lowest, and the forms and saddles of the lowest routes, aiming at 0.03 eV/Å, on 4 k-points and with a Gaussian smearing of 0.25 eV. Those runs had no spin. For some lesser hop it found only a path that stays under the route's top, and no saddle. Hops in which atoms pass from site to site in a ring round the cell, or that take an antisite about half its width from the rest of the defect, were left out. Each relaxed hop was traced from end to end, in steps that move no atom by more than about 1 Å, so a short one may have no points but its ends and its top. No frequencies were calculated. Each energy is a single point on 25 k-points, with a search for lower electronic states, extrapolated from a smearing of 0.15 eV. There the program solves a few k-points and interpolates to the rest, and the search's trials take a coarser mesh. The other methods are such single points on r²SCAN's deciding structures, on 25 k-points, scaled to their own volume of CoSi2: PBEsol (390 eV, lengths × 0.9993) and RPBE (390 eV, lengths × 1.0144). Lengths, charges and moments are r²SCAN's. A route is a chain of hops that carries the defect on without end, at least partly along the named direction, and its migration barrier is its highest point over that defect's lowest form. Either element could hop into the vacancy, making antisites near it (up to three in the search's starts), so the defect is any such group that lacks one Si atom, and it travels whole. Routes that need a second vacancy are left out. The clean interface has the crystal's composition, and a strongly bound defect may mean that a real one doesn't. Each migration barrier counts from the lowest state in its own cell, so where the interface binds the mover it can have a higher one than the crystal and still carry more.", "known_errors": "In random cases without a gap, a second search, twice as hard and on another potential, changed the easiest direction's value by 0.03 eV on average (2% of the mean value), and by over 0.1 eV in 4 of 32, and the other direction's by 0.02 eV on average (1% of the mean value), and by over 0.1 eV in 3 of 32. In tests, mostly of metals' grain boundaries, a new search in a cell of about twice the area changed the easiest direction's value by 0.15 eV on average (8% of the mean value), and by over 0.1 eV in 7 of 12, and the other direction's by 0.13 eV on average (6% of the mean value), and by over 0.1 eV in 3 of 11. One ordered boundary or interface at 0 K isn't a real one, which is more disordered and has many routes. ", "lab_check": "This sort missed its lab check, of activation energies along wires' interfaces. Differences between liners or caps were off by 0.39 eV, or 128% of their measured size. Real liners and caps are often amorphous, and ours are crystals.", "clean_interface": {"method": "r²SCAN", "surface_cells_of_wire_and_partner": [9, 13], "angle_between_their_shortest_lattice_vectors_deg": 13.9, "wire_strain_percent": 0, "partner_principal_strains_percent": [1.5, 1.5], "wire_thickness_A": 12.5, "partner_thickness_A": 10.2, "wire_atoms_in_a_full_layer": 27, "wire_atoms_added_at_the_interface": 0, "wires_outer_layers": [{"atoms": 27, "spacing_from_the_partners_first_layer_A": 2.81}], "pairs_across_the_interface": {"Co-C": {"shortest_A": 3.48}, "Co-Si": {"shortest_A": 2.53, "within_2.84_A": {"pairs_per_nm2": 5.4, "mean_A": 2.58}}, "Si-C": {"shortest_A": 2.94}, "Si-Si": {"shortest_A": 2.36, "within_2.66_A": {"pairs_per_nm2": 8.2, "mean_A": 2.46}}}, "a_layer_of_the_wire": "It has 3 planes, over which its values are means. The outermost plane is 2.18 Å from the partner's first layer.", "work_of_separation_J_m2": 2.98, "work_of_parting_one_layer_within_the_wire_J_m2": 3.09, "found_by": "learned potentials' searches over translations and the number of the wire's formula units, with the lowest forms relaxed in r²SCAN. The orientation and termination were chosen, and the interface was kept sharp."}, "in_the_perfect_crystal": [{"defect": "the Si vacancy", "searched": {"PET-MAD": {"starts": 70, "forms": 35, "paths": 66}, "r²SCAN": {"forms": 8, "paths": 1, "further_tops_looked_at": 3}}, "forms": [{"form": "A", "emptiest_Si_site_before_it_was_emptied": {"neighbours_A": {"Co": [2.3, 2.3, 2.3, 2.3], "Si": [2.66, 2.66, 2.66, 2.66, 2.66, 2.66]}, "next_atom_beyond_those_A": 3.76, "Voronoi_volume_A3": 13.5}, "nearest_atom_to_that_site_now_A": 2.15, "over_the_lowest_form_eV": {"r²SCAN": 0.0}}, {"form": "B", "antisites": ["Co on Si, 2.3 Å from the empty site"], "element_of_the_empty_site": "Co", "emptiest_Co_site_before_it_was_emptied": {"neighbours_A": {"Si": [2.3, 2.3, 2.3, 2.3, 2.3, 2.3, 2.3, 2.3]}, "next_atom_beyond_those_A": 3.76, "Voronoi_volume_A3": 10.6}, "nearest_atom_to_that_site_now_A": 2.14, "over_the_lowest_form_eV": {"r²SCAN": 0.69}}, {"form": "C", "atoms_between_sites": ["Co"], "element_of_the_empty_site": "Co", "emptiest_Co_site_before_it_was_emptied": {"neighbours_A": {"Si": [2.3, 2.3, 2.3, 2.3, 2.3, 2.3, 2.3, 2.3]}, "next_atom_beyond_those_A": 3.76, "Voronoi_volume_A3": 10.6}, "nearest_atom_to_that_site_now_A": 2.27, "host_atoms_well_off_their_sites": 1, "over_the_lowest_form_eV": {"r²SCAN": 0.75}}, {"form": "D", "antisites": ["Co on Si, 4.4 Å from the empty site"], "element_of_the_empty_site": "Co", "emptiest_Co_site_before_it_was_emptied": {"neighbours_A": {"Si": [2.3, 2.3, 2.3, 2.3, 2.3, 2.3, 2.3, 2.3]}, "next_atom_beyond_those_A": 3.76, "Voronoi_volume_A3": 10.6}, "nearest_atom_to_that_site_now_A": 2.28, "over_the_lowest_form_eV": {"r²SCAN": 0.75}}, {"form": "E", "atoms_between_sites": ["Co"], "element_of_the_empty_site": "Co", "emptiest_Co_site_before_it_was_emptied": {"neighbours_A": {"Si": [2.3, 2.3, 2.3, 2.3, 2.3, 2.3, 2.3, 2.3]}, "next_atom_beyond_those_A": 3.76, "Voronoi_volume_A3": 10.6}, "nearest_atom_to_that_site_now_A": 2.23, "host_atoms_well_off_their_sites": 1, "over_the_lowest_form_eV": {"r²SCAN": 1.16}}, {"form": "F", "antisites": ["Co on Si, 4.6 Å from the empty site", "Si on Co, 2.3 Å from the empty site"], "element_of_the_empty_site": "Si", "emptiest_Si_site_before_it_was_emptied": {"neighbours_A": {"Co": [2.3, 2.3, 2.3, 2.3], "Si": [2.66, 2.66, 2.66, 2.66, 2.66, 2.66]}, "next_atom_beyond_those_A": 3.76, "Voronoi_volume_A3": 13.5}, "nearest_atom_to_that_site_now_A": 1.99, "over_the_lowest_form_eV": {"r²SCAN": 1.93}}, {"form": "G", "emptiest_Si_site_before_it_was_emptied": {"neighbours_A": {"Co": [2.3, 2.3, 2.3, 2.3], "Si": [2.66, 2.66, 2.66, 2.66, 2.66, 2.66]}, "next_atom_beyond_those_A": 3.76, "Voronoi_volume_A3": 13.5}, "nearest_atom_to_that_site_now_A": 2.07, "host_atoms_well_off_their_sites": 1, "over_the_lowest_form_eV": {"r²SCAN": 2.36}}, {"form": "H", "antisites": ["Co on Si, 3.8 Å from the empty site", "Si on Co, 4.4 Å from the empty site"], "element_of_the_empty_site": "Si", "emptiest_Si_site_before_it_was_emptied": {"neighbours_A": {"Co": [2.3, 2.3, 2.3, 2.3], "Si": [2.66, 2.66, 2.66, 2.66, 2.66, 2.66]}, "next_atom_beyond_those_A": 3.76, "Voronoi_volume_A3": 13.5}, "nearest_atom_to_that_site_now_A": 2.13, "over_the_lowest_form_eV": {"r²SCAN": 2.61}}], "main_hops": [{"hop": 1, "between_forms": ["A", "A"], "atoms_that_move_A": [["Si", 2.74]], "Si_at_the_top": {"neighbours_A": {"Co": [2.1, 2.1]}, "next_atom_beyond_those_A": 2.74, "Voronoi_volume_A3": 15.8, "Bader_charge_e": 0.88}, "top_over_its_two_ends_eV": {"r²SCAN": [1.91, 1.91]}, "top_over_the_lowest_form_eV": {"r²SCAN": 1.91}}], "lowest_route_in_any_direction": {"hops_in_a_repeat": 2, "repeat_A": 3.76, "highest_hop": 1, "migration_barrier_eV": {"r²SCAN": 1.91, "PBEsol": 1.73, "RPBE": 1.64}}}], "at_the_interface": [{"defect": "the Si vacancy", "searched": {"PET-MAD": {"starts": 207, "forms": 104, "paths": 848}, "r²SCAN": {"forms": 15, "paths": 8, "further_tops_looked_at": 9}}, "forms": [{"form": "A", "emptiest_Si_site_before_it_was_emptied": {"height_A": -4.07, "neighbours_A": {"Co": [2.22, 2.29, 2.29, 2.29], "Si": [2.61, 2.65, 2.65, 2.67, 2.69, 2.76]}, "next_atom_beyond_those_A": 3.61, "Voronoi_volume_A3": 13.3}, "nearest_atom_to_that_site_now_A": 1.42, "host_atoms_well_off_their_sites": 1, "over_the_lowest_form_eV": {"r²SCAN": 0.0}}, {"form": "B", "emptiest_Si_site_before_it_was_emptied": {"height_A": -1.02, "neighbours_A": {"Co": [2.24, 2.25, 2.27], "Si": [2.39, 2.44, 2.61, 2.76]}, "next_atom_beyond_those_A": 2.94, "Voronoi_volume_A3": 13.8}, "nearest_atom_to_that_site_now_A": 1.63, "over_the_lowest_form_eV": {"r²SCAN": 0.12}}, {"form": "C", "emptiest_Si_site_before_it_was_emptied": {"height_A": -1.1, "neighbours_A": {"Co": [2.18, 2.19, 2.19]}, "next_atom_beyond_those_A": 2.52, "Voronoi_volume_A3": 13.2}, "nearest_atom_to_that_site_now_A": 2.06, "over_the_lowest_form_eV": {"r²SCAN": 0.15}}, {"form": "D", "emptiest_Si_site_before_it_was_emptied": {"height_A": -1.02, "neighbours_A": {"Co": [2.24, 2.25, 2.27], "Si": [2.39, 2.44, 2.61, 2.76]}, "next_atom_beyond_those_A": 2.94, "Voronoi_volume_A3": 13.8}, "nearest_atom_to_that_site_now_A": 1.58, "host_atoms_well_off_their_sites": 1, "over_the_lowest_form_eV": {"r²SCAN": 0.38}}, {"form": "E", "antisites": ["Co on Si, 2.3 Å from the empty site"], "element_of_the_empty_site": "Co", "emptiest_Co_site_before_it_was_emptied": {"height_A": -1.85, "neighbours_A": {"Si": [2.22, 2.24, 2.27, 2.27, 2.27, 2.29, 2.29]}, "next_atom_beyond_those_A": 3.37, "Voronoi_volume_A3": 11.5}, "nearest_atom_to_that_site_now_A": 1.7, "over_the_lowest_form_eV": {"r²SCAN": 0.52}}, {"form": "F", "antisites": ["Co on Si, 2.3 Å from the empty site"], "element_of_the_empty_site": "Co", "emptiest_Co_site_before_it_was_emptied": {"height_A": -1.85, "neighbours_A": {"Si": [2.22, 2.24, 2.27, 2.27, 2.27, 2.29, 2.29]}, "next_atom_beyond_those_A": 3.37, "Voronoi_volume_A3": 11.5}, "nearest_atom_to_that_site_now_A": 2.01, "over_the_lowest_form_eV": {"r²SCAN": 0.52}}, {"form": "G", "emptiest_Si_site_before_it_was_emptied": {"height_A": -1.15, "neighbours_A": {"Co": [2.27, 2.27, 2.3], "Si": [2.36, 2.49, 2.53, 2.64]}, "next_atom_beyond_those_A": 3.28, "Voronoi_volume_A3": 14.6}, "nearest_atom_to_that_site_now_A": 1.65, "over_the_lowest_form_eV": {"r²SCAN": 0.54}}, {"form": "H", "emptiest_Si_site_before_it_was_emptied": {"height_A": -3.89, "neighbours_A": {"Co": [2.3, 2.31, 2.32, 2.46], "Si": [2.56, 2.62, 2.66, 2.71, 2.72, 2.72]}, "next_atom_beyond_those_A": 3.54, "Voronoi_volume_A3": 13.8}, "nearest_atom_to_that_site_now_A": 1.32, "host_atoms_well_off_their_sites": 2, "over_the_lowest_form_eV": {"r²SCAN": 0.6}}, {"form": "I", "emptiest_Si_site_before_it_was_emptied": {"height_A": -2.45, "neighbours_A": {"Co": [2.27, 2.29, 2.32, 2.46], "Si": [2.44, 2.55, 2.56, 2.64, 2.64, 2.76]}, "next_atom_beyond_those_A": 3.71, "Voronoi_volume_A3": 13.0}, "nearest_atom_to_that_site_now_A": 2.03, "over_the_lowest_form_eV": {"r²SCAN": 0.74}}, {"form": "J", "emptiest_Si_site_before_it_was_emptied": {"height_A": -2.48, "neighbours_A": {"Co": [2.27, 2.28, 2.32, 2.41], "Si": [2.49, 2.52, 2.58, 2.62, 2.69, 2.76]}, "next_atom_beyond_those_A": 3.71, "Voronoi_volume_A3": 13.0}, "nearest_atom_to_that_site_now_A": 2.07, "over_the_lowest_form_eV": {"r²SCAN": 0.74}}, {"form": "K", "emptiest_Si_site_before_it_was_emptied": {"height_A": -2.51, "neighbours_A": {"Co": [2.28, 2.29, 2.29, 2.29], "Si": [2.53, 2.53, 2.53, 2.67, 2.67, 2.67]}, "next_atom_beyond_those_A": 3.72, "Voronoi_volume_A3": 12.8}, "nearest_atom_to_that_site_now_A": 1.82, "host_atoms_well_off_their_sites": 2, "over_the_lowest_form_eV": {"r²SCAN": 0.91}}], "main_hops": [{"hop": 1, "between_forms": ["K", "G"], "atoms_that_move_A": [["Si", 2.46], ["Co", 1.25], ["Si", 1.08]], "Si_at_the_top": {"height_A": -1.74, "neighbours_A": {"Co": [2.19, 2.2]}, "next_atom_beyond_those_A": 2.42, "Voronoi_volume_A3": 15.2, "Bader_charge_e": 0.33}, "top_over_its_two_ends_eV": {"r²SCAN": [0.42, 0.8]}, "top_over_the_lowest_form_eV": {"r²SCAN": 1.34}}, {"hop": 2, "between_forms": ["G", "J"], "atoms_that_move_A": [["Si", 2.42]], "Si_at_the_top": {"height_A": -1.75, "neighbours_A": {"Co": [2.16, 2.17]}, "next_atom_beyond_those_A": 2.56, "Voronoi_volume_A3": 15.5}, "top_over_its_two_ends_eV": {"r²SCAN": [0.85, 0.64]}, "top_over_the_lowest_form_eV": {"r²SCAN": 1.38}}, {"hop": 3, "between_forms": ["K", "G"], "atoms_that_move_A": [["Si", 2.62], ["Co", 0.89], ["Si", 0.87]], "Si_at_the_top": {"height_A": -1.38, "neighbours_A": {"Co": [2.14, 2.18]}, "next_atom_beyond_those_A": 2.61, "Voronoi_volume_A3": 16.2, "Bader_charge_e": 0.5}, "top_over_its_two_ends_eV": {"r²SCAN": [0.55, 0.93]}, "top_over_the_lowest_form_eV": {"r²SCAN": 1.47}}, {"hop": 4, "between_forms": ["C", "I"], "atoms_that_move_A": [["Si", 2.54]], "Si_at_the_top": {"height_A": -1.84, "neighbours_A": {"Co": [2.15, 2.16]}, "next_atom_beyond_those_A": 2.59, "Voronoi_volume_A3": 15.6, "Bader_charge_e": 0.57}, "top_over_its_two_ends_eV": {"r²SCAN": [1.4, 0.81]}, "top_over_the_lowest_form_eV": {"r²SCAN": 1.55}}], "lowest_route_along_[-101]": {"hops_in_a_repeat": 16, "repeat_A": {"[-101]": 5.64, "[1-21]": 9.77}, "highest_hop": 4, "migration_barrier_eV": {"r²SCAN": 1.55, "PBEsol": 1.47, "RPBE": 1.39}}, "lowest_route_along_[1-21]": {"hops_in_a_repeat": 16, "repeat_A": {"[-101]": 5.64, "[1-21]": 9.77}, "highest_hop": 4, "migration_barrier_eV": {"r²SCAN": 1.55, "PBEsol": 1.47, "RPBE": 1.39}}}], "result": {"in the perfect crystal": {"migration_barrier_eV": {"r²SCAN": 1.91, "PBEsol": 1.73, "RPBE": 1.64}}, "along [-101]": {"migration_barrier_eV": {"r²SCAN": 1.55, "PBEsol": 1.47, "RPBE": 1.39}}, "along [1-21]": {"migration_barrier_eV": {"r²SCAN": 1.55, "PBEsol": 1.47, "RPBE": 1.39}}, "segregation_energy_eV_negative_if_bound": {"r²SCAN": -0.7, "PBEsol": -0.72, "RPBE": -0.59}, "easiest_top_over_the_lowest_state_in_the_perfect_crystal_eV": {"r²SCAN": 0.85, "PBEsol": 0.75, "RPBE": 0.8}, "easiest_direction_less_the_perfect_crystal_eV": {"r²SCAN": -0.36, "PBEsol": -0.26, "RPBE": -0.25}, "agreement": "The methods agree on the sign. In r²SCAN, PBEsol and RPBE the migration barrier is lower along the interface. They span 0.11 eV, or 31% of the largest.", "with_the_segregation_energy_counted": {"about": "That difference plus the segregation energy is the change in the activation energy of the flux that this defect carries, while it's dilute and in equilibrium with the perfect crystal. A strongly bound one soon fills its sites, and then gains less. Another defect may carry more.", "easiest_direction_less_the_perfect_crystal_eV": {"r²SCAN": -1.06, "PBEsol": -0.98, "RPBE": -0.84}, "agreement": "The methods agree on the sign. In r²SCAN, PBEsol and RPBE that flux has a lower activation energy along the interface. They span 0.22 eV, or 21% of the largest."}, "log10_rates": {"about": "The common logarithm of (kT/h) exp(−E/kT), per second, with that migration barrier as E. The prefactor is assumed, and entropies and correlation are left out, so it may be off by a few powers of ten. It's for a defect that is already there.", "at_100_C": {"easiest direction": {"r²SCAN": -8.0, "PBEsol": -7.0, "RPBE": -5.9, "spread": 2.1}, "perfect crystal": {"r²SCAN": -12.9, "PBEsol": -10.5, "RPBE": -9.3, "spread": 3.6}}, "at_400_C": {"easiest direction": {"r²SCAN": 1.5, "PBEsol": 2.1, "RPBE": 2.7, "spread": 1.2}, "perfect crystal": {"r²SCAN": -1.2, "PBEsol": 0.2, "RPBE": 0.9, "spread": 2.1}}}}, "structures": {"of": "the Si vacancy, at the interface, relaxed in r²SCAN", "cell_A": [[11.2757, 0.0, 0.0], [-5.6379, 9.765, 0.0], [0.0, 0.0, 22.6216]], "interface_at_z_A": 11.31, "symbols": "Co Co Co Co Co Co Co Co Co C C C C C C C C C C C C C Si Si Si Si Si Si Si Si Si Si Si Si Si Si Si Si Si Si Si Si Si Si Si Si Si Si Si Si Si Si Si Co Co Co Co Co Co Co Co Co Co Co Co Co Co Co Co Co Co Co Co Co Co Co Co Co Co Co C C C C C C C C C C C C C C C C C C C C C C C C C C C C C C C C C C C C C C C Si Si Si Si Si Si Si Si Si Si Si Si Si Si Si Si Si Si Si Si Si Si Si Si Si Si Si Si Si Si Si Si Si Si Si Si Si Si Si Si Si Si Si Si Si Si Si Si Si Si Si Si Si Si Si Si Si Si Si Si Si Si Si Si Si Si Si Si Si Si Si Si Si Si Si Si Si Si Si Si Si Si Si Si Si Si Si Si Si Si Si Si", "lowest_form_A": [[3.52, 9.18, 0.22], [7.62, 2.18, 0.18], [5.58, 5.51, 0.18], [-4.07, 8.22, 0.22], [0.56, 2.13, 0.22], [-1.73, 5.23, 0.85], [-0.24, 8.65, 0.85], [3.72, 2.08, 0.18], [1.98, 5.65, 0.85], [-0.99, 3.49, 20.52], [1.18, 1.27, 20.56], [2.13, 4.2, 20.49], [-2.11, 8.88, 20.52], [4.35, 2.07, 20.63], [5.26, 4.96, 20.63], [0.0, 6.51, 20.6], [0.94, 9.51, 20.49], [7.31, 2.73, 20.63], [-3.06, 5.83, 20.49], [3.12, 7.15, 20.52], [9.59, 0.39, 20.56], [6.15, 8.11, 20.56], [0.0, 0.0, 22.28], [-1.45, 3.33, 22.35], [-3.43, 6.1, 22.3], [-2.02, 9.36, 22.35], [2.08, 3.74, 22.3], [0.0, 6.51, 22.53], [1.36, 9.69, 22.3], [5.64, 3.26, 22.18], [3.49, 6.84, 22.35], [9.61, 1.35, 1.14], [7.44, 4.28, 1.16], [5.31, 7.64, 1.14], [2.0, 0.78, 1.14], [0.26, 4.25, 1.18], [-2.08, 7.42, 1.18], [5.62, 1.18, 1.16], [3.86, 4.31, 1.16], [1.83, 7.86, 1.18], [9.04, 2.17, 20.0], [0.0, 0.0, 19.83], [0.77, 2.98, 19.95], [-3.44, 7.62, 19.95], [3.0, 0.85, 20.0], [3.9, 3.78, 19.94], [-1.33, 5.28, 19.96], [-0.4, 8.28, 19.96], [6.06, 1.49, 19.94], [6.96, 4.5, 19.94], [1.74, 5.97, 19.96], [2.68, 8.94, 19.95], [4.88, 6.74, 20.0], [5.51, 7.6, 3.41], [9.48, 1.19, 3.41], [7.46, 4.33, 3.46], [-1.9, 7.64, 3.48], [1.94, 0.95, 3.4], [-0.02, 4.27, 3.48], [1.94, 7.56, 3.45], [5.68, 1.1, 3.42], [3.79, 4.29, 3.43], [-3.75, 6.5, 6.56], [0.01, -0.01, 6.66], [-1.83, 3.25, 6.6], [0.01, 6.49, 6.58], [-1.87, 9.8, 6.63], [1.97, 3.2, 6.58], [3.75, 6.54, 6.6], [1.9, 9.75, 6.55], [5.59, 3.21, 6.55], [-1.79, 5.37, 9.76], [-3.81, 8.55, 9.85], [0.24, 2.18, 9.9], [1.9, 5.48, 9.77], [-0.08, 8.62, 9.79], [3.83, 2.08, 8.66], [5.61, 5.43, 9.48], [3.67, 8.83, 9.87], [7.55, 2.17, 9.48], [-2.13, 8.82, 13.0], [0.0, 6.51, 12.92], [0.93, 9.51, 12.96], [2.12, 4.2, 12.98], [3.06, 7.2, 13.0], [9.55, 0.47, 13.11], [4.32, 2.02, 13.06], [5.21, 5.0, 13.04], [6.09, 8.04, 13.1], [1.27, 1.25, 13.1], [7.35, 2.73, 13.05], [-3.06, 5.82, 12.99], [-0.93, 3.51, 13.0], [-1.72, 7.02, 15.51], [0.42, 4.76, 15.51], [1.3, 7.75, 15.5], [2.59, 2.52, 15.56], [3.46, 5.5, 15.54], [4.34, 8.48, 15.55], [4.78, 0.25, 15.54], [5.64, 3.25, 15.56], [6.52, 6.26, 15.56], [-3.88, 9.28, 15.55], [7.8, 0.98, 15.56], [8.66, 4.01, 15.54], [-0.46, 1.76, 15.55], [-1.3, 5.27, 18.05], [0.82, 3.01, 18.05], [1.73, 6.0, 18.05], [3.02, 0.8, 18.08], [3.91, 3.77, 18.06], [4.82, 6.75, 18.08], [-0.42, 8.26, 18.06], [6.06, 1.5, 18.06], [6.95, 4.49, 18.06], [-3.44, 7.54, 18.05], [2.62, 8.97, 18.05], [9.08, 2.22, 18.08], [0.0, -0.0, 17.97], [-3.86, 8.55, 2.62], [0.17, 2.13, 2.62], [-1.92, 5.45, 3.01], [0.05, 8.68, 3.0], [3.75, 2.13, 2.61], [1.88, 5.34, 3.0], [3.71, 8.83, 2.62], [7.56, 2.17, 2.61], [5.63, 5.45, 2.62], [0.01, -0.0, 4.3], [9.36, 3.26, 4.34], [7.43, 6.53, 4.27], [3.8, 0.04, 4.34], [1.93, 3.14, 4.28], [0.0, 6.49, 4.33], [7.59, 0.05, 4.26], [5.63, 3.23, 4.27], [3.78, 6.45, 4.32], [-1.88, 7.64, 5.82], [1.89, 1.04, 5.76], [0.07, 4.29, 5.81], [1.89, 7.59, 5.78], [5.64, 1.08, 5.78], [3.77, 4.35, 5.77], [5.62, 7.62, 5.77], [9.44, 1.08, 5.77], [7.5, 4.31, 5.8], [-3.77, 8.65, 7.4], [0.06, 2.15, 7.4], [-1.87, 5.42, 7.36], [0.02, 8.66, 7.35], [1.9, 5.42, 7.36], [3.76, 8.7, 7.44], [7.54, 2.16, 7.25], [5.63, 5.42, 7.25], [0.02, 6.5, 8.83], [-1.91, 9.6, 8.84], [1.92, 3.3, 8.82], [3.73, 6.56, 8.87], [7.45, 0.0, 8.83], [5.72, 3.29, 8.76], [7.54, 6.46, 8.84], [0.04, 0.01, 8.98], [-1.78, 3.23, 8.87], [-1.91, 7.5, 10.22], [2.25, 1.13, 10.2], [0.08, 4.34, 10.2], [1.85, 7.63, 10.21], [5.57, 1.16, 10.07], [3.81, 4.11, 10.08], [5.49, 7.52, 10.28], [9.45, 1.27, 10.3], [7.49, 4.35, 10.17], [-3.46, 7.63, 12.34], [-1.36, 5.28, 12.27], [-0.38, 8.29, 12.27], [0.77, 2.94, 12.33], [1.74, 5.94, 12.27], [2.7, 8.95, 12.33], [3.0, 0.81, 12.44], [3.89, 3.75, 12.42], [4.83, 6.76, 12.45], [-0.0, 0.0, 12.62], [6.03, 1.49, 12.41], [6.95, 4.5, 12.45], [9.07, 2.2, 12.46], [-3.03, 5.78, 14.9], [-0.89, 3.52, 14.9], [0.0, 6.51, 14.84], [1.29, 1.26, 14.98], [2.14, 4.25, 14.9], [3.04, 7.23, 14.9], [-2.14, 8.78, 14.9], [4.33, 2.01, 14.95], [5.21, 5.0, 14.94], [6.09, 8.02, 14.98], [0.88, 9.5, 14.89], [7.36, 2.74, 14.94], [9.53, 0.48, 14.99], [8.68, 3.99, 17.44], [-0.46, 1.76, 17.43], [0.42, 4.76, 17.42], [-3.88, 9.28, 17.43], [2.58, 2.53, 17.45], [3.48, 5.51, 17.44], [-1.72, 7.02, 17.42], [4.76, 0.25, 17.44], [5.64, 3.26, 17.44], [6.54, 6.26, 17.45], [1.3, 7.74, 17.42], [7.8, 0.97, 17.45], [4.35, 8.48, 17.43]], "top_of_the_easiest_route_A": [[3.52, 9.18, 0.22], [7.62, 2.18, 0.18], [5.58, 5.51, 0.18], [-4.07, 8.22, 0.22], [0.56, 2.13, 0.22], [-1.73, 5.23, 0.85], [-0.24, 8.65, 0.85], [3.72, 2.08, 0.18], [1.98, 5.65, 0.85], [-0.99, 3.49, 20.52], [1.18, 1.27, 20.56], [2.13, 4.2, 20.49], [-2.11, 8.88, 20.52], [4.35, 2.07, 20.63], [5.26, 4.96, 20.63], [0.0, 6.51, 20.6], [0.94, 9.51, 20.49], [7.31, 2.73, 20.63], [-3.06, 5.83, 20.49], [3.12, 7.15, 20.52], [9.59, 0.39, 20.56], [6.15, 8.11, 20.56], [0.0, 0.0, 22.28], [-1.45, 3.33, 22.35], [-3.43, 6.1, 22.3], [-2.02, 9.36, 22.35], [2.08, 3.74, 22.3], [0.0, 6.51, 22.53], [1.36, 9.69, 22.3], [5.64, 3.26, 22.18], [3.49, 6.84, 22.35], [9.61, 1.35, 1.14], [7.44, 4.28, 1.16], [5.31, 7.64, 1.14], [2.0, 0.78, 1.14], [0.26, 4.25, 1.18], [-2.08, 7.42, 1.18], [5.62, 1.18, 1.16], [3.86, 4.31, 1.16], [1.83, 7.86, 1.18], [9.04, 2.17, 20.0], [0.0, 0.0, 19.83], [0.77, 2.98, 19.95], [-3.44, 7.62, 19.95], [3.0, 0.85, 20.0], [3.9, 3.78, 19.94], [-1.33, 5.28, 19.96], [-0.4, 8.28, 19.96], [6.06, 1.49, 19.94], [6.96, 4.5, 19.94], [1.74, 5.97, 19.96], [2.68, 8.94, 19.95], [4.88, 6.74, 20.0], [5.46, 7.64, 3.4], [9.44, 1.23, 3.41], [7.41, 4.38, 3.44], [-1.97, 7.71, 3.54], [1.93, 0.97, 3.46], [-0.12, 4.32, 3.42], [1.86, 7.62, 3.44], [5.6, 1.15, 3.48], [3.7, 4.34, 3.41], [-3.9, 6.6, 6.56], [-0.07, 0.07, 6.65], [-1.93, 3.36, 6.59], [-0.04, 6.54, 6.53], [-1.94, 9.72, 6.92], [1.81, 3.29, 6.52], [3.65, 6.58, 6.57], [1.86, 9.81, 6.52], [5.55, 3.29, 6.5], [-1.98, 5.72, 9.59], [-4.32, 8.67, 10.18], [0.05, 2.37, 9.82], [1.82, 5.49, 9.77], [-0.16, 8.72, 9.68], [3.7, 1.82, 9.44], [5.42, 5.36, 9.39], [3.58, 8.85, 9.84], [7.5, 2.28, 9.4], [-2.12, 8.8, 12.92], [0.03, 6.52, 12.93], [0.96, 9.49, 12.99], [2.13, 4.18, 12.98], [3.06, 7.18, 13.03], [9.64, 0.42, 13.03], [4.37, 2.01, 13.07], [5.25, 4.97, 13.08], [6.11, 7.97, 13.18], [1.32, 1.23, 13.07], [7.4, 2.73, 13.06], [-3.02, 5.81, 12.95], [-0.9, 3.48, 13.02], [-1.7, 7.02, 15.5], [0.43, 4.76, 15.51], [1.32, 7.74, 15.52], [2.61, 2.5, 15.56], [3.48, 5.48, 15.54], [4.35, 8.47, 15.56], [4.8, 0.24, 15.53], [5.66, 3.23, 15.57], [6.55, 6.23, 15.58], [-3.85, 9.26, 15.54], [7.84, 0.97, 15.54], [8.69, 4.0, 15.54], [-0.43, 1.74, 15.53], [-1.3, 5.27, 18.05], [0.84, 3.01, 18.04], [1.74, 5.99, 18.06], [3.03, 0.79, 18.08], [3.92, 3.76, 18.06], [4.83, 6.74, 18.08], [-0.41, 8.26, 18.06], [6.07, 1.49, 18.06], [6.96, 4.48, 18.07], [-3.43, 7.54, 18.05], [2.63, 8.97, 18.05], [9.09, 2.21, 18.07], [0.02, -0.01, 17.97], [-3.91, 8.57, 2.61], [0.15, 2.14, 2.62], [-2.0, 5.53, 2.99], [-0.03, 8.74, 3.01], [3.72, 2.16, 2.61], [1.78, 5.4, 2.99], [3.67, 8.86, 2.62], [7.5, 2.2, 2.63], [5.58, 5.48, 2.61], [-0.04, 0.04, 4.3], [9.28, 3.31, 4.32], [7.35, 6.58, 4.27], [3.75, 0.06, 4.47], [1.83, 3.19, 4.25], [-0.07, 6.54, 4.3], [7.55, 0.1, 4.24], [5.57, 3.3, 4.24], [3.7, 6.52, 4.29], [-1.96, 7.64, 5.86], [1.83, 1.08, 5.82], [-0.06, 4.37, 5.76], [1.82, 7.65, 5.74], [5.58, 1.1, 5.82], [3.68, 4.4, 5.74], [5.51, 7.68, 5.74], [9.38, 1.17, 5.76], [7.44, 4.41, 5.77], [-3.93, 8.71, 7.48], [-0.07, 2.26, 7.4], [-1.97, 5.54, 7.32], [0.02, 8.68, 7.32], [3.67, 2.22, 7.24], [1.81, 5.44, 7.35], [3.69, 8.74, 7.4], [7.46, 2.24, 7.2], [5.52, 5.46, 7.2], [-0.02, 6.56, 8.78], [-2.29, 8.47, 9.47], [1.87, 3.27, 8.81], [3.58, 6.6, 8.82], [7.42, 0.08, 8.81], [5.53, 3.2, 8.77], [7.29, 6.6, 8.9], [-0.18, 0.15, 8.93], [-1.88, 3.44, 8.86], [1.8, 1.08, 10.27], [-0.14, 4.56, 10.24], [1.73, 7.67, 10.22], [5.71, 1.18, 10.19], [3.7, 4.1, 10.16], [5.24, 7.35, 10.35], [9.32, 1.36, 10.25], [7.37, 4.44, 10.1], [-3.51, 7.62, 12.3], [-1.28, 5.26, 12.35], [-0.36, 8.3, 12.22], [0.78, 2.91, 12.31], [1.75, 5.94, 12.28], [2.72, 8.93, 12.34], [3.06, 0.82, 12.42], [3.92, 3.75, 12.46], [4.83, 6.72, 12.55], [0.14, -0.12, 12.43], [6.11, 1.49, 12.47], [6.99, 4.49, 12.44], [9.12, 2.17, 12.46], [-3.01, 5.77, 14.89], [-0.86, 3.5, 14.91], [0.02, 6.51, 14.85], [1.32, 1.25, 14.95], [2.16, 4.23, 14.9], [3.05, 7.22, 14.92], [-2.13, 8.77, 14.86], [4.35, 2.0, 14.95], [5.24, 4.98, 14.96], [6.11, 7.99, 15.01], [0.91, 9.48, 14.89], [7.4, 2.73, 14.95], [9.58, 0.45, 14.93], [8.69, 3.99, 17.44], [-0.44, 1.75, 17.42], [0.43, 4.76, 17.42], [-3.86, 9.28, 17.42], [2.59, 2.52, 17.45], [3.49, 5.5, 17.45], [-1.71, 7.02, 17.41], [4.77, 0.24, 17.44], [5.65, 3.24, 17.45], [6.56, 6.25, 17.46], [1.31, 7.74, 17.42], [7.82, 0.96, 17.44], [4.36, 8.48, 17.43]]}, "run_times": ["search for forms and paths on the learned potential PET-MAD (211 atoms): 14,218 s on 16 vCPUs (AMD EPYC).", "r²SCAN relaxations of forms, paths and saddles in the DFT code, 36 runs (95 to 211 atoms): 194 to 6,729 s each on 8 vCPUs (AMD EPYC, AMD EPYC 9755, Intel Xeon).", "search for forms and paths on the learned potential PET-MAD, 10 runs (95 to 211 atoms): 2 to 4,261 s each on 8 vCPUs (AMD EPYC, Intel Xeon).", "r²SCAN single point, with a search for lower electronic states, in the DFT code, 17 runs (211 to 324 atoms): 42 to 86 s each on one H100.", "PBEsol stresses of the perfect crystal, for its lattice, in the DFT code (3 atoms): 6 s on 16 vCPUs (AMD EPYC).", "PBEsol single point, with a search for lower electronic states, in the DFT code, 2 runs (211 atoms): 21 to 22 s each on one H100.", "RPBE stresses of the perfect crystal, for its lattice, in the DFT code (3 atoms): 6 s on 16 vCPUs (AMD EPYC).", "RPBE single point, with a search for lower electronic states, in the DFT code, 2 runs (211 atoms): 24 s each on one H100.", "r²SCAN single point, with a search for lower electronic states, in the DFT code (212 atoms): 608 s on 16 vCPUs (AMD EPYC).", "PBEsol single point, with a search for lower electronic states, in the DFT code (212 atoms): 225 s on 16 vCPUs (AMD EPYC).", "RPBE single point, with a search for lower electronic states, in the DFT code (212 atoms): 487 s on 16 vCPUs (Intel Xeon).", "r²SCAN single point, with a search for lower electronic states, in the DFT code, 7 runs (95 to 96 atoms): 327 to 537 s each on 8 vCPUs (AMD EPYC).", "r²SCAN single point, with a search for lower electronic states, in the DFT code, in which at least one calculation stopped for want of memory, 4 runs (95 atoms): 444 to 504 s each on 8 vCPUs (AMD EPYC).", "r²SCAN single point, with a search for lower electronic states, in the DFT code, 4 runs (95 atoms): 28 to 41 s each on one H200.", "PBEsol single point, with a search for lower electronic states, in the DFT code, 3 runs (95 to 96 atoms): 125 to 149 s each on 8 vCPUs (AMD EPYC).", "RPBE single point, with a search for lower electronic states, in the DFT code, 3 runs (95 to 96 atoms): 136 to 151 s each on 8 vCPUs (AMD EPYC).", "r²SCAN relaxation (95 atoms): 125 s on 8 vCPUs (Intel Xeon).", "r²SCAN relaxation (323 atoms): 18 s on one H100."]}